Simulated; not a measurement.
{"series": "W in place of Au at the dislocations of Au", "what_changes": "the dislocation", "about": "These values are gathered from the members' own records, and the series may have further members that aren't given here. A pair of members is compared in the methods that have both. The methods disagree on it if two put it in opposite orders, each by more than any stated margin, and it's otherwise too close to tell if one is within that margin. Signs are counted likewise. A percentage is null where the mean size is within the margin. Agreement between methods doesn't show that they're right.", "quantities": [{"quantity": "the binding energy at the best place found, in eV (positive for attraction)", "methods_and_checks": ["Plane-wave PAW DFT, on periodic arrays of dislocations 1 to 4 nm apart. PBEsol relaxed the structures, or RPBE those of Fe, Co and Ni, and the other methods are single points. This kind of calculation narrowly missed its check against measurements. r²SCAN gave 9 of 13 bindings within a factor of 1.5 (median error 18%), while H in Al, N in Fe, O in Ta and Ag in Al were 36 to 70% too weak. Differences between like cases had 13 of 16 signs right, but a median error of 53%, where 50% was allowed. That covers only the hosts Al, Fe, Ni, Cu, Ag, Ta and W."], "members": [{"member": "1/2⟨110⟩ 60° dislocation", "note": "Its record lists doubts.", "PBEsol": -0.02, "r²SCAN": -0.02, "RPBE": -0.01}, {"member": "1/2⟨110⟩ edge dislocation", "note": "Its record lists doubts.", "PBEsol": -0.02, "r²SCAN": 0.01, "RPBE": 0.03}], "agreement": {"margin": 0.03, "all methods": {"on_each_member's_sign": {"agree": 0, "disagree": 0, "too_close_to_tell": 2}, "on_each_pair's_order": {"agree": 0, "disagree": 0, "too_close_to_tell": 1}}, "r²SCAN against PBEsol": {"on_each_member's_sign": {"agree": 0, "disagree": 0, "too_close_to_tell": 2}, "on_each_pair's_order": {"agree": 0, "disagree": 0, "too_close_to_tell": 1}, "mean_difference": 0.015, "mean_absolute_difference_as_percent_of_the_mean_size": null, "mean_absolute_difference_in_changes_between_members_as_percent_of_their_mean_size": null}, "RPBE against PBEsol": {"on_each_member's_sign": {"agree": 0, "disagree": 0, "too_close_to_tell": 2}, "on_each_pair's_order": {"agree": 0, "disagree": 0, "too_close_to_tell": 1}, "mean_difference": 0.03, "mean_absolute_difference_as_percent_of_the_mean_size": null, "mean_absolute_difference_in_changes_between_members_as_percent_of_their_mean_size": null}}}]}